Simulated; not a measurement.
{"property": "binding of a point defect to a dislocation", "host": "Au", "host_structure": "fcc", "dislocation": "1/2⟨110⟩ edge dislocation", "burgers_vector": "1/2⟨110⟩, 2.89 Å long", "line": "⟨112⟩", "glide_plane": "{111}", "defect": "Cu in place of Au", "series": ["Substitutes for Au, and its vacancy, at the 1/2⟨110⟩ edge dislocation in Au, by defect", "Cu in place of Au at the dislocations of Au, by dislocation", "Substitutional Cu at the 1/2⟨110⟩ edge dislocation in fcc elements, by host"], "definition": "The defect's energy in the perfect crystal less that at its best place found at the core, each over the same cell without it, so that a positive value means attraction. The defect is defined by the atoms added and removed, and may take any shape.", "cell": "A periodic cell of 744 atoms, 10.0 Å long along the line, has two straight dislocations of opposite sign. Each lies 26 Å from the nearest other, and the cell was strained to cancel its mean normal stresses across the line, which leaves shear stresses of up to 0.5 GPa. Like dislocations repeat every 45 Å on a glide plane, which makes a split or spread core narrower than a lone one. One dislocation takes the defect.", "method": "Plane-wave PAW DFT in our DFT code, at 0 K, with no vibrations or spin–orbit coupling. Every run has a cutoff of 330 eV (the middle of its fade, and below the program's default for many elements), with our DFT code's larger frozen core for Au, and Gaussian smearing of 0.25 eV. PBEsol relaxed the structures, at its own lattice. The values in r²SCAN and RPBE are single points on those, scaled to each one's own volume. Each supercell's energy follows our DFT code's search for lower electronic states, magnetic ones included. The reference is a perfect supercell of 288 atoms with the same length along the line. Forces are under 0.02 eV/Å, with the atoms over 12 Å across the line from the defect held, on a 1×1×2 k-mesh that is shifted by a quarter step. Half-shifted meshes of 2×2×6 and 3×3×6 in the two cells, run from the same moments with no new search, change PBEsol's binding by +0.00 eV, which is added to each method's value. They also decide between places within 0.08 eV.", "search": "At the core the learned potential PET-MAD made 38 relaxations, from unlike sites and from random leaps. DFT relaxed 5 structures: the lowest of those and some sites picked for their strain or bonding. The perfect crystal was searched likewise, with 1 in DFT.", "known_errors": "This kind of calculation narrowly missed its check against measurements. r²SCAN gave 9 of 13 bindings within a factor of 1.5 (median error 18%), while H in Al, N in Fe, O in Ta and Ag in Al were 36 to 70% too weak. Differences between like cases had 13 of 16 signs right, but a median error of 53%, where 50% was allowed. That covers only the hosts Al, Fe, Ni, Cu, Ag, Ta and W. In a test with embedded-atom potentials, this cell bound a vacancy 16% more strongly in Al and 26% more strongly in Cu than a cell over twice as wide. In 5 DFT repeats, a line at least half as long again changed the binding by 0.015 eV (3%) on average. In 11 random cases, a search twice as wide and from another seed changed none by over 0.03 eV (3%). On nine bindings in Al, Cu, Mo and W, eight of them in smaller cells, r²SCAN in VASP differed by 0.012 eV (2%) on average, and by at most 0.035 eV (9%). On 27 in Al, Nb and Ta it differed by 0.029 eV (4%) on average, and most for Fe, whose moments differed too: by 0.12 eV (14%) in Ta, and by 0.23 eV in Nb, where our DFT code found no binding. In 58 tests of r²SCAN, PBEsol and RPBE on small cells, these settings gave forces within 0.5% of those at 600 eV with the default cores.", "binding_energy_eV": {"PBEsol": 0.11, "r²SCAN": 0.09, "RPBE": 0.07}, "agreement": "All find attraction. They span 0.04 eV, or 44% of their mean size.", "by_place": {"about": "PBEsol's binding at each unlike place that it relaxed, on the relaxations' mesh, plus the finer meshes' change of the best place's binding. So the other rows can be 0.1 eV off.", "columns": ["x from the core's middle (Å)", "y", "the clean site's volume (% over the crystal's)", "nearest atoms", "binding (eV)"], "rows": [[-4.2, -0.9, -1.4, "11 Au at 2.67–2.93 Å", 0.11], [-5.6, -0.9, -1.3, "11 Au at 2.66–2.94 Å", 0.11], [-2.8, -0.9, -1.2, "11 Au at 2.66–2.93 Å", 0.1], [15.3, -0.4, 0.0, "12 Au at 2.80–2.86 Å", -0.01, "between the dislocations"], [-4.7, 1.6, 5.3, "12 Au at 2.72–3.31 Å", -0.14]]}, "structures_in_PBEsol": {"about": "Of the main states. Atoms are given in Å from the guest, with z along the line, and at the core y normal to {111}. The crystal's nearest neighbours are 2.89 Å apart. A Löwdin charge depends on its basis, and suits only a comparison of the two places.", "clean_core": {"atoms_unlike_the_crystal's_by_common_neighbour_analysis_in_5.00_ang_of_line": {"hcp": 10, "other": 9}}, "at_the_core": {"ang_from_the_core's_middle": 4.3, "side": "the extra half-plane's (compressed)", "clean_site's_Voronoi_volume_percent_over_the_crystal's": -1.4, "nearest_atoms": "11 Au at 2.67–2.93 Å", "ang_off_its_site": 0.04, "host_atoms_that_moved_over_0.3_bonds": 0, "Lowdin_charge_e": 0.35, "moment_added_to_the_cell_muB": 0.0, "atoms": ["Cu 0.00 0.00 0.00", "Au 2.66 0.08 -0.13", "Au -2.66 0.14 0.17", "Au 1.32 0.07 2.35", "Au -1.34 0.07 -2.35", "Au -0.52 2.35 1.28", "Au 1.30 -2.32 -0.80", "Au 0.97 2.36 -1.12", "Au -1.48 -2.29 -0.72", "Au -0.09 -2.33 1.71", "Au 1.36 0.02 -2.57", "Au -1.38 0.04 2.59", "Au -2.10 2.51 -1.24", "Au 2.58 2.45 1.39", "Au 2.72 -2.37 1.67", "Au -0.09 -2.37 -3.28", "Au -2.91 -2.28 1.81"]}, "in_the_perfect_crystal": {"nearest_atoms": "12 Au at 2.83–2.84 Å", "ang_off_its_site": 0.0, "host_atoms_that_moved_over_0.3_bonds": 0, "Lowdin_charge_e": 0.36, "moment_added_to_the_cell_muB": 0.0, "atoms": ["Cu 0.00 0.00 0.00", "Au -2.83 0.00 0.00", "Au 2.83 0.00 0.00", "Au 0.00 2.31 -1.63", "Au 0.00 -2.31 1.63", "Au -1.42 2.31 0.82", "Au 1.42 -2.31 -0.82", "Au 1.42 2.31 0.82", "Au -1.42 -2.31 -0.82", "Au -1.42 0.00 -2.46", "Au 1.42 0.00 2.46", "Au -1.42 0.00 2.46", "Au 1.42 0.00 -2.46", "Au -2.89 2.36 -1.67", "Au 2.89 -2.36 1.67", "Au 2.89 2.36 -1.67", "Au -2.89 -2.36 1.67", "Au 0.00 2.35 3.34", "Au 0.00 -2.35 -3.34"]}}, "run_times": ["PBEsol relaxation of the host alone in the dipole's cell, with a search for lower electronic states, in our DFT code (744 atoms): 308 s on one H100.", "a search of a defect's sites and shapes, with the learned potential PET-MAD, 2 runs (288 to 744 atoms): 144 to 194 s each on 16 vCPUs (AMD EPYC).", "PBEsol relaxation of the defect in the dipole's cell, with a search for lower electronic states, in our DFT code, 5 runs (744 atoms): 246 to 274 s each on one H100.", "PBEsol single point of the host alone in the dipole's cell, on a finer mesh, in our DFT code (744 atoms): 249 s on one H100.", "PBEsol single point of the defect in the dipole's cell, on a finer mesh, in our DFT code, 3 runs (744 atoms): 272 to 285 s each on one H100.", "r²SCAN single point of the defect in the dipole's cell, with a search for lower electronic states, in our DFT code (744 atoms): 348 s on one H100.", "r²SCAN single point of the host alone in the dipole's cell, with a search for lower electronic states, in our DFT code (744 atoms): 338 s on one H100.", "RPBE single point of the defect in the dipole's cell, with a search for lower electronic states, in our DFT code (744 atoms): 227 s on one H100.", "RPBE single point of the host alone in the dipole's cell, with a search for lower electronic states, in our DFT code (744 atoms): 200 s on one H100.", "PBEsol relaxation of the host alone in the perfect supercell, with a search for lower electronic states, in our DFT code (288 atoms): 30 s on one H100.", "PBEsol relaxation of the defect in the perfect supercell, with a search for lower electronic states, in our DFT code (288 atoms): 35 s on one H100.", "PBEsol single point of the host alone in the perfect supercell, on a finer mesh, in our DFT code (288 atoms): 30 s on one H100.", "PBEsol single point of the defect in the perfect supercell, on a finer mesh, in our DFT code (288 atoms): 31 s on one H100.", "r²SCAN single point of the defect in the perfect supercell, with a search for lower electronic states, in our DFT code (288 atoms): 43 s on one H100.", "r²SCAN single point of the host alone in the perfect supercell, with a search for lower electronic states, in our DFT code (288 atoms): 42 s on one H100.", "RPBE single point of the defect in the perfect supercell, with a search for lower electronic states, in our DFT code (288 atoms): 30 s on one H100.", "RPBE single point of the host alone in the perfect supercell, with a search for lower electronic states, in our DFT code (288 atoms): 31 s on one H100."]}